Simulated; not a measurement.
{"material": "R-3c Ga₂O₃(01-12) on R-3 MgPdF₆(01-12)", "family": "junctions of semiconductors and insulators", "design": {"substrate": "MgPdF6", "film": "Ga2O3 R-3c", "fit": 1}, "method": "One abrupt interface between two stoichiometric slabs in vacuum, at 0 K, with the film strained to the substrate. Indices are on the axes of each space group's standard setting. Each crystal was relaxed beforehand in r²SCAN+rVV10 in VASP. The learned potential PET-MAD ranked its faces and endings, and with D3 chose the arrangement, and but for magnetic metals and some other magnets set the film's thinning and inner displacements and each slab's far face, which DFT holds as they are. r²SCAN+rVV10 in our DFT code (PAW, 480 eV, dipole correction) relaxed up to 6 Å on each side of the interface, and the same atoms of each slab alone, for up to three pairs of endings. The values are those of the pair with the highest work of separation less the cost of its two cuts, which is the potential's less what the bare slabs gain in DFT. Band edges are those of the unstrained bulk crystals in HSE06, plus any spin–orbit shift from r²SCAN in VASP, lined up by the atoms' potentials in each slab's middle, and followed to the interface along any field there.", "check_against_measurements": {"summary": "The valence offsets were compared with published measurements on 103 pairs, whatever face was measured, and the conduction offsets on 40, many of them derived from measured gaps. They were 0.91 and 0.93 eV off (root mean square). Half of the valence offsets were within 0.38 eV, but 19 missed by over 1 eV, and the worst by 3.9 eV. Sorted afterwards, those with a face that is said to be made neutral by a partly filled plane, or with a warning of a field, did no better than predicting no change, and those with a gap of over 6 eV were about 1.2 eV off. The work and the dipole are unchecked. About a fifth of the library was added after this comparison: most of its magnets, ordered alloys and semimetals, every crystal of over 24 atoms, and those with Pr, Nd or a noble gas.", "properties": {"valence offset": {"bar": "missed, with a mean error in a change of 0.92 eV, against a bar of 0.35 and 1.76 for predicting no change", "least_change_taken_as_resolved": "0.95 eV"}, "conduction offset": {"bar": "missed, with a mean error in a change of 0.70 eV, against a bar of 0.35 and 1.42 for predicting no change", "least_change_taken_as_resolved": "0.95 eV"}}}, "known_limit": "Our DFT code often warns that a k-mesh, which is shifted off Γ, lacks the crystal's symmetry. For 107 bulk crystals with that warning, the HSE06 gaps were within 0.1 eV of VASP's. Its effect on the slabs is untested.", "warnings": ["Nothing tests how far the two crystals would react in time, or whether this interface could be grown. Other faces, endings or oxygen contents can give very different values."], "caution": "Some of these results are doubtful; see the notes after them.", "substrate": {"formula": "MgPdF6", "space_group": "R-3", "lattice_lengths_A": [4.859, 4.859, 13.521], "face": "(01-12)", "cells_in_the_ending": 1, "outer_planes_before_relaxing": "F, F₂ at 1.2 Å, MgPd at 1.8 Å, F₂ at 2.3 Å (the cut goes through a plane of F₂, and leaves it partly filled, with F)", "on_the_relaxed_bare_face": "each element's outermost atom lies at a depth of 0.0 Å for F, 1.7 Å for Pd and 1.9 Å for Mg", "hse06_gap_eV": 4.24, "r2scan_rvv10_gap_without_spin_orbit_coupling_eV": 2.47, "spin_orbit_coupling_included": true, "bare_ionisation_energy_eV": 11.01, "bare_electron_affinity_eV": 6.77}, "film": {"formula": "Ga2O3", "space_group": "R-3c", "lattice_lengths_A": [4.985, 4.985, 13.421], "face": "(01-12)", "cells_in_the_ending": 1, "outer_planes_before_relaxing": "O₂, Ga₂ at 0.3 Å, O₂ at 1.1 Å, Ga₂ at 1.9 Å", "on_the_relaxed_bare_face": "each element's outermost atom lies at a depth of 0.0 Å for O and 0.4 Å for Ga", "note": "The lattice lengths are the unstrained crystal's, and the bare levels the strained film's.", "hse06_gap_eV": 4.63, "r2scan_rvv10_gap_without_spin_orbit_coupling_eV": 3.53, "spin_orbit_coupling_included": true, "bare_ionisation_energy_eV": 8.13, "bare_electron_affinity_eV": 3.5}, "fit": "1 cell of Ga₂O₃(01-12) on 1 of MgPdF₆(01-12), with [2-1-10] along [2-1-10], in 25.8 Å² and 98 atoms; the film is strained by −0.2% and −2.5% in the plane and +1.8% along its normal", "values": {"valence_offset_eV": 1.03, "conduction_offset_eV": 1.43, "work_of_separation_J_per_m2": 0.89, "shortest_distance_across_A": 1.9, "interface_dipole_eV": -1.85, "alignment": "staggered (type II), with the lower conduction edge in MgPdF₆ and the higher valence edge in Ga₂O₃"}, "standard_errors": {}, "definitions": {"valence_offset_eV": "The film's valence edge less the substrate's.", "conduction_offset_eV": "The film's conduction edge less the substrate's.", "work_of_separation_J_per_m2": "The energy to part the interface into two relaxed slabs, with the film still strained.", "shortest_distance_across_A": "The shortest distance between an atom of the substrate and one of the film.", "interface_dipole_eV": "How far joining raises the film's levels against the substrate's, from where a common vacuum level puts them."}, "search": ["the learned potential PET-MAD, with D3's dispersion, relaxed 32 placings, and has a work of separation of 0.97 J/m² for this one", "MgPdF₆ ends, before relaxing and in one cell of its face, in F, F₂ at 1.2 Å, MgPd at 1.8 Å, F₂ at 2.3 Å (the cut goes through a plane of F₂, and leaves it partly filled, with F)", "Ga₂O₃ ends, before relaxing and in one cell of its face, in O₂, Ga₂ at 0.3 Å, O₂ at 1.1 Å, Ga₂ at 1.9 Å"], "other_endings": [], "bonding": "shortest distance across 1.90 Å (Ga–F, the film's atom first); contacts within 1.17 times their covalent radii and 0.7 Å of both atoms' shortest: Ga–F 3.9 per nm² at 1.90 Å, O–Mg 3.9 per nm² at 2.17 Å", "structure": {"cell_A": [[4.859, 0.0, 0.0], [0.0, 5.309, 0.0], [0.0, 0.0, 53.76]], "symbols": "F F F Mg Pd F F F F F F Mg Pd F F F F F F Mg Pd F F F F F F Mg Pd F F F F F F Mg Pd F F F F F F Mg Pd F F F O O Ga Ga O O Ga Ga O O O O Ga Ga O O Ga Ga O O O O Ga Ga O O Ga Ga O O O O Ga Ga O O Ga Ga O O O O Ga Ga O O Ga Ga O O", "substrate_atoms": 48, "positions_from_the_learned_potential_A": [[4.17, 2.33, 7.0], [1.55, 3.16, 8.19], [0.88, 0.51, 8.18], [2.35, 4.76, 8.93], [0.01, 2.14, 8.72], [4.02, 3.79, 9.23], [3.32, 1.12, 9.22], [0.72, 1.93, 10.54], [1.63, 4.59, 10.7], [3.96, 0.05, 11.84], [3.24, 2.74, 11.86], [0.0, 1.72, 12.38], [2.42, 4.38, 12.43], [1.61, 0.71, 12.96], [0.87, 3.4, 12.97], [3.17, 4.15, 14.18], [4.12, 1.51, 14.24], [1.56, 2.26, 15.45], [0.82, 4.95, 15.46], [2.43, 3.95, 16.0], [0.0, 1.29, 16.0], [4.04, 2.94, 16.53], [3.3, 0.32, 16.55], [0.74, 1.07, 17.75], [1.69, 3.74, 17.82], [3.99, 4.49, 19.02], [3.25, 1.87, 19.04], [0.0, 0.86, 19.57], [2.43, 3.52, 19.57], [1.61, 5.16, 20.1], [0.87, 2.54, 20.12], [3.17, 3.29, 21.32], [4.12, 0.65, 21.39], [1.56, 1.4, 22.59], [0.82, 4.09, 22.61], [2.43, 3.09, 23.12], [4.86, 0.43, 23.14], [4.03, 2.07, 23.71], [3.32, 4.75, 23.72], [0.77, 0.2, 24.89], [1.66, 2.91, 25.02], [3.99, 3.6, 26.28], [3.24, 0.94, 26.19], [0.05, 5.27, 26.66], [2.43, 2.59, 26.73], [1.62, 4.24, 27.4], [0.89, 1.59, 27.27], [3.27, 2.25, 28.42], [4.69, 0.05, 46.76], [0.83, 2.71, 46.76], [1.39, 0.95, 46.33], [4.12, 3.6, 46.33], [3.03, 2.11, 45.74], [2.48, 4.76, 45.73], [3.93, 0.62, 44.91], [1.58, 3.27, 44.91], [0.79, 1.38, 44.49], [4.73, 4.03, 44.49], [2.29, 3.12, 43.11], [3.23, 0.47, 43.11], [3.98, 3.9, 42.75], [1.53, 1.25, 42.75], [0.59, 5.08, 41.97], [0.07, 2.42, 41.97], [1.53, 3.6, 41.17], [3.98, 0.95, 41.17], [3.24, 4.37, 40.84], [2.28, 1.72, 40.84], [4.71, 0.79, 39.4], [0.8, 3.45, 39.39], [1.55, 1.57, 39.06], [3.96, 4.22, 39.06], [3.02, 2.75, 38.27], [2.49, 0.09, 38.27], [3.96, 1.27, 37.48], [1.55, 3.92, 37.48], [0.81, 2.04, 37.14], [4.71, 4.7, 37.15], [2.28, 3.77, 35.7], [3.23, 1.12, 35.7], [3.98, 4.54, 35.37], [1.53, 1.89, 35.37], [0.59, 0.41, 34.62], [0.07, 3.06, 34.61], [1.54, 4.25, 33.79], [3.98, 1.59, 33.78], [3.24, 5.02, 33.47], [2.28, 2.36, 33.45], [4.73, 1.43, 32.05], [0.79, 4.13, 32.07], [1.58, 2.21, 31.64], [3.95, 4.88, 31.65], [3.05, 3.39, 30.87], [2.52, 0.71, 30.82], [4.09, 1.88, 30.12], [1.44, 4.53, 30.2], [0.85, 2.76, 29.89], [4.74, 0.1, 29.71]], "relaxed_positions_A": [[4.17, 2.33, 7.0], [1.55, 3.16, 8.19], [0.88, 0.51, 8.18], [2.35, 4.76, 8.93], [0.01, 2.14, 8.72], [4.02, 3.79, 9.23], [3.32, 1.12, 9.22], [0.72, 1.93, 10.54], [1.63, 4.59, 10.7], [3.96, 0.05, 11.84], [3.24, 2.74, 11.86], [0.0, 1.72, 12.38], [2.42, 4.38, 12.43], [1.61, 0.71, 12.96], [0.87, 3.4, 12.97], [3.17, 4.15, 14.18], [4.12, 1.51, 14.24], [1.56, 2.26, 15.45], [0.82, 4.95, 15.46], [2.43, 3.95, 16.0], [0.0, 1.29, 16.0], [4.04, 2.94, 16.53], [3.3, 0.32, 16.55], [0.74, 1.07, 17.75], [1.69, 3.74, 17.82], [3.99, 4.49, 19.02], [3.25, 1.87, 19.04], [0.0, 0.86, 19.57], [2.43, 3.52, 19.57], [1.61, 5.16, 20.1], [0.87, 2.54, 20.12], [3.17, 3.29, 21.32], [4.12, 0.65, 21.39], [1.56, 1.4, 22.59], [0.82, 4.09, 22.61], [2.44, 3.09, 23.11], [4.86, 0.43, 23.16], [4.04, 2.08, 23.68], [3.31, 4.77, 23.69], [0.71, 0.22, 24.93], [1.67, 2.97, 24.92], [4.04, 3.71, 26.18], [3.29, 1.02, 26.1], [0.0, 5.33, 26.95], [2.48, 2.68, 26.61], [1.71, 4.31, 27.34], [0.93, 1.71, 27.12], [3.32, 2.38, 28.27], [4.62, -0.03, 46.51], [0.76, 2.62, 46.51], [1.32, 0.86, 46.09], [4.05, 3.52, 46.09], [2.96, 2.02, 45.49], [2.41, 4.68, 45.49], [3.86, 0.53, 44.66], [1.52, 3.18, 44.66], [0.72, 1.29, 44.24], [4.66, 3.95, 44.24], [2.22, 3.03, 42.86], [3.16, 0.38, 42.86], [3.91, 3.82, 42.5], [1.47, 1.16, 42.5], [0.52, 4.99, 41.72], [-0.0, 2.34, 41.72], [1.46, 3.51, 40.92], [3.91, 0.86, 40.92], [3.17, 4.29, 40.59], [2.21, 1.63, 40.59], [4.64, 0.7, 39.15], [0.74, 3.36, 39.15], [1.48, 1.48, 38.82], [3.89, 4.14, 38.81], [2.95, 2.66, 38.02], [2.43, 0.0, 38.02], [3.89, 1.18, 37.23], [1.48, 3.84, 37.23], [0.74, 1.96, 36.9], [4.64, 4.61, 36.9], [2.21, 3.68, 35.45], [3.16, 1.03, 35.45], [3.91, 4.46, 35.12], [1.46, 1.8, 35.12], [0.52, 0.33, 34.34], [-0.0, 2.98, 34.32], [1.45, 4.15, 33.55], [3.93, 1.5, 33.53], [3.15, 4.94, 33.24], [2.23, 2.27, 33.17], [4.7, 1.28, 31.76], [0.74, 4.07, 31.79], [1.58, 2.11, 31.36], [3.85, 4.72, 31.51], [3.05, 3.27, 30.66], [2.52, 0.57, 30.54], [4.1, 1.74, 29.89], [1.36, 4.45, 29.89], [0.83, 2.66, 29.66], [4.79, 0.08, 29.12]], "largest_force_eV_per_A": 0.066}, "notes_on_the_results": {"warnings": ["MgPdF₆'s bare levels, and so the dipole, are those of its partly filled plane, and may be far from a real surface's. So may the line-up, where the crystals hardly bond."]}, "run_times": ["structure search with the learned potential PET-MAD and D3 (98 atoms): 252 s on 16 vCPUs (AMD EPYC).", "r²SCAN+rVV10 potentials and edges of a bulk crystal in our DFT code, 2 runs (8 to 10 atoms): 5 to 14 s each on 16 vCPUs (AMD EPYC, Intel Xeon).", "HSE06 band edges of a bulk crystal in our DFT code, 2 runs (8 to 10 atoms): 7 to 21 s each on 16 vCPUs (AMD EPYC, Intel Xeon).", "r²SCAN+rVV10 relaxation of a slab in our DFT code, 3 runs (48 to 98 atoms): 66 to 1,203 s each on 16 vCPUs (AMD EPYC, Intel Xeon).", "r²SCAN+rVV10 single point of a slab in our DFT code, 3 runs (48 to 98 atoms): 40 to 217 s each on 16 vCPUs (AMD EPYC, Intel Xeon)."]}